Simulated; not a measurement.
{"reaction": "Rh(MeCp) + CH3OH → RhH(CH3O)(MeCp)", "what": "Oxidative addition in the gas: the metal inserts into the O–H bond of CH3OH.", "abbreviations": {"MeCp": "methylcyclopentadienyl, C6H7"}, "about": "One reaction of two uncharged molecules in the gas. The first is a precursor for atomic layer or chemical vapour deposition, a fragment of one or the product of its earlier exchanges, and the other a co-reactant, etchant, by-product or radical that it may meet. Such reactions run where doses overlap, and are only analogues of those on a surface. The reaction was listed by rule, so the same pair may react faster in another way, and its molecules may never have been made. Each is taken as a monomer, though some, such as BH3 and many of Al's, dimerise. Formulas show which atoms are joined, and no multiple bonds.", "method": {"program": "PySCF 2.15.1, in Gaussian basis sets with density fitting. Elements beyond Kr have scalar-relativistic core potentials, and lighter ones no relativity.", "search": "The learned potential OrbMol-v2 searched each molecule's shapes, conformers and spins. It sought the path from random guesses with the bonds half made, and by drawing the free molecules together, and followed each saddle down on both sides. Isomers of one complex are taken to interconvert freely.", "structures": "The lowest few forms of each molecule and the lowest path's saddles were relaxed in ωB97X-D3(BJ), in def2-TZVP with def2-SVP on C and H. So were that path's intermediates, and the reactants' complex and the deepest one where the potential binds them by over 34 kJ/mol, in one whole spin. That functional also gave the harmonic vibrations (by finite differences), the dipoles, the Mayer bond orders and the Hirshfeld charges, whose free atoms are spherical, spin-restricted Hartree–Fock ones.", "energies": "Single points on those structures in def2-TZVPD, with no counterpoise correction. ωB97M-V is the main method, and each molecule has the spin that is lowest in it. Open shells are unrestricted, and so is a singlet saddle, pair's complex or molecule with a partly filled d shell, where ωB97X-D3(BJ) finds that lower. Those states were tested for stability only in that functional, from which the others start. The d⁰ molecules of Cr, Ru and Os were tested too, unless a doubt says otherwise, but are taken as open shells only where all four functionals prefer that by 8 kJ/mol or more, since exact exchange favours it. Other singlet molecules are restricted and untested. r²SCAN has no exact exchange, and usually puts barriers too low. Spin–orbit coupling is left out, but for the levels of free O, OH and halogen atoms, which are from separate first-order PBE0 runs in our DFT code.", "CCSD(T)": "On restricted Hartree–Fock orbitals with a frozen core, in def2-TZVPP, plus MP2's change on going to def2-QZVPP. It isn't extrapolated to a complete basis. Transition metals' outer s and p shells, and the d shells of Ga to Br and In to I, are correlated in these valence bases with no counterpoise correction, which overbinds their saddles and complexes (by up to 26 kJ/mol, or 39%, in a few tests in MP2).", "thermal_terms": "Ideal gases at 1 bar, of rigid rotors with unscaled harmonic vibrations, each in one conformer. The entropy of modes under about 100 cm⁻¹ is damped by Grimme's formula. All the methods share these terms.", "rates": "Transition-state theory from the free reactants over each saddle, with Eckart's tunnelling. That is in series with their meeting, as hard spheres 5 Å across, and with the products' parting, by detailed balance with such a meeting (or for a single product, with its falling apart at kT/h). They're forward rates, in the limit of high pressure, with any complex in a steady state. An error of 10 kJ/mol changes one eightfold at 300 °C. The shared entropies' error can be tenfold too, and isn't in the spread."}, "known_errors": ["Against measurements on small molecules, ωB97M-V missed three of our five marks. Its reaction enthalpies are off by 7 kJ/mol on average (8%) in 27 cases with no transition metal, which passed, and by 20 (24%) in 14 with one, which missed. Its 16 rates of abstraction are off threefold on average, which passed. Its 12 other rates are off twentyfold, and their changes between like cases by 106%, which missed. The worst are its only two of transition metals: Ti(NMe2)4 with NH3 is ten million times too slow, for no known reason, and Fe(CO)4 with H2, which changes spin, 20,000 times too fast. Its 20 activation energies are off by 7 kJ/mol (42%), which missed. In that order CCSD(T), which lacks that Ti case, is off by 6%, 16%, elevenfold, eightfold and 21%. Four more cases have no calculated rate. Nearly all the rates are of silanes and germanes, and none is of Mo, W, Ru, Rh or Ir, nor of an exchange between centres, a silylation, an addition to an oxo or a transfer of O.", "In 47 random cases with a rate, most of them small, a separate search from other random starts gave one over ten times higher in 1 (2%), by 300,000 times, and over ten times lower in 2.", "DFT refines only the potential's lowest saddle for a stage, unless that fails. "], "molecules": {"Rh(MeCp)": {"spin": "triplet", "other_spins_over_it_kJ_mol": {"singlet, as one determinant that mixes spins (⟨S²⟩ is 1.00 in ωB97M-V), so the pure spin's gap can be twice this": {"ωB97M-V": 26.9, "PW6B95-D3(BJ)": 24.5, "PBE0-D3(BJ)": 25.5, "r²SCAN-D4": 23.5}}, "charges_e": ["Rh +0.23"], "dipole_D": 1.52, "symmetry_number": 1}, "CH3OH": {"spin": "singlet", "reacting_bonds": ["O–H 0.96 Å, order 0.98"], "charges_e": ["O -0.26"], "dipole_D": 1.78, "symmetry_number": 1}, "RhH(CH3O)(MeCp)": {"spin": "singlet", "reacting_bonds": ["Rh–O 1.90 Å, order 0.77", "Rh–H 1.56 Å, order 0.92"], "charges_e": ["Rh +0.34"], "dipole_D": 3.48, "symmetry_number": 1}}, "the_parted_bond_in_the_product": "O–H 2.47 Å, order 0.03", "reaction_enthalpy_at_298_K_kJ_mol": {"ωB97M-V": -97.9, "PW6B95-D3(BJ)": -105.5, "PBE0-D3(BJ)": -112.1, "r²SCAN-D4": -169.1, "CCSD(T)": -141.0, "range": "71.2 kJ/mol, 57% of their mean size", "signs": "agree"}, "of_which_zero_point_kJ_mol": -0.2, "reaction_entropy_at_298_K_J_mol_K": -173.8, "ωB97M-V_reaction_free_energy_at_1_bar_kJ_mol": {"100 °C": -32.4, "200 °C": -14.1, "300 °C": 4.1, "400 °C": 22.2}, "paths": [{"whole_spin": "singlet", "tries": 176, "path": "The lowest found. A lower one may exist.", "stages": [{"saddle_between": "the reactants' complex and the product, by descents on the potential, whose saddle is like this one", "imaginary_mode_cm-1": "1284i", "enthalpy_over_the_free_reactants_at_298_K_kJ_mol": {"ωB97M-V": 10.9, "PW6B95-D3(BJ)": 3.5, "PBE0-D3(BJ)": -3.5, "r²SCAN-D4": -47.9, "CCSD(T)": -32.2, "range": "58.8 kJ/mol, 300% of their mean size", "signs": "differ"}, "of_which_zero_point_kJ_mol": -6.9, "entropy_at_298_K_J_mol_K": -187.6, "parting": ["O–H 1.30 Å, order 0.41"], "forming": ["Rh–O 2.10 Å, order 0.38", "Rh–H 1.63 Å, order 0.56"], "other_bonds_between_the_two": ["Rh–C 2.33 Å, order 0.23", "Rh–H 1.88 Å, order 0.22"], "charge_on_the_first_reactants_atoms_e": 0.11, "structure_Å": "Rh 0.00 0.00 0.00; C -0.63 1.42 -2.81; H -1.20 0.57 -3.21; H -1.34 2.11 -2.33; H -0.17 1.95 -3.66; C 0.42 0.97 -1.84; C 1.09 -0.30 -1.85; H 0.87 -1.14 -2.51; C 2.01 -0.28 -0.76; H 2.66 -1.10 -0.46; C 2.08 1.08 -0.25; H 2.73 1.41 0.56; C 1.13 1.84 -0.91; H 0.88 2.88 -0.72; C -1.29 -0.38 1.90; H -1.06 0.40 2.64; H -1.83 -1.22 2.38; H -0.29 -0.94 1.61; O -1.94 0.14 0.79; H -1.49 -0.66 -0.14"}]}, {"whole_spin": "triplet", "tries": 176, "path": "The lowest found. A lower one may exist.", "stages": [{"saddle_between": "the reactants' complex and the product, by descents on the potential, whose saddle is like this one", "imaginary_mode_cm-1": "1192i", "enthalpy_over_the_free_reactants_at_298_K_kJ_mol": {"ωB97M-V": 46.6, "PW6B95-D3(BJ)": 38.2, "PBE0-D3(BJ)": 26.9, "r²SCAN-D4": -20.6, "range": "67.2 kJ/mol, 203% of their mean size", "signs": "differ"}, "of_which_zero_point_kJ_mol": -9.3, "entropy_at_298_K_J_mol_K": -153.4, "parting": ["O–H 1.46 Å, order 0.33"], "forming": ["Rh–O 2.02 Å, order 0.53", "Rh–H 1.59 Å, order 0.62"], "charge_on_the_first_reactants_atoms_e": 0.14, "spin_on_them": 1.71, "structure_Å": "Rh 0.00 0.00 0.00; C -0.33 -3.23 -1.19; H -0.70 -3.84 -2.03; H 0.74 -3.46 -1.06; H -0.86 -3.54 -0.28; C -0.53 -1.77 -1.46; C -1.71 -1.01 -1.18; H -2.61 -1.40 -0.71; C -1.52 0.33 -1.63; H -2.25 1.14 -1.59; C -0.19 0.42 -2.15; H 0.26 1.30 -2.61; C 0.40 -0.88 -2.07; H 1.41 -1.15 -2.40; C 1.80 -1.47 1.86; H 2.70 -1.54 1.22; H 1.16 -2.35 1.65; H 2.14 -1.52 2.91; O 1.11 -0.25 1.67; H 1.52 0.26 0.37"}], "lowest_complexes_found": [{"what": "the reactants' complex", "enthalpy_over_the_free_reactants_at_298_K_kJ_mol": {"ωB97M-V": -62.2, "PW6B95-D3(BJ)": -58.1, "PBE0-D3(BJ)": -62.0, "r²SCAN-D4": -78.0, "range": "19.9 kJ/mol, 31% of their mean size", "signs": "agree"}, "entropy_at_298_K_J_mol_K": -139.6, "parting": ["O–H 0.96 Å, order 0.95"], "forming": ["Rh–O 2.25 Å, order 0.21", "Rh–H 2.68 Å, order 0.00"], "charge_on_the_first_reactants_atoms_e": -0.17, "spin_on_them": 1.95}]}], "rates": {"whole_spin": "singlet", "°C": [100, 200, 300, 400], "log10_rate_constant_cm3_per_molecule_and_s": {"ωB97M-V": [-17.4, -17.0, -16.7, -16.5], "PW6B95-D3(BJ)": [-16.5, -16.3, -16.1, -16.0], "PBE0-D3(BJ)": [-15.7, -15.7, -15.6, -15.5], "r²SCAN-D4": [-9.8, -10.8, -11.6, -12.1], "CCSD(T)": [-11.7, -12.5, -13.0, -13.3], "range": [7.6, 6.2, 5.1, 4.4]}, "ωB97M-V_log10_chance_per_collision": [-8.0, -7.7, -7.5, -7.3], "ωB97M-V_limited_at_300_°C_by": "a saddle", "ωB97M-V_tunnelling_factor_at_the_highest_saddle": [2.5, 1.8, 1.5, 1.3]}, "doubts": ["A single product has to lose its energy in collisions, so at a reactor's low pressure the rate can be far lower, or the product may fall apart in another way.", "Some of these results are doubtful; see the notes after them."], "notes_on_the_results": {"doubts": ["The rate is the singlet path's, which the reactants in their lowest spins can reach only by a change of spin. That crossing wasn't calculated, and can make it far slower.", "The triplet path, which the reactants enter with no crossing, gives a log10 rate constant of -18.5 at 300 °C in ωB97M-V, which is what would remain if they never crossed on the way in."]}, "run_times": ["search over shapes, conformers and spins, with the learned potential OrbMol-v2, 3 runs (6 to 20 atoms): 12 to 89 s each on 4 vCPUs (AMD EPYC, Intel Xeon).", "ωB97X-D3(BJ) relaxations and vibrations, and single points in four functionals, in PySCF, 2 runs (14 to 20 atoms): 1,414 to 2,983 s each on 8 vCPUs (AMD EPYC).", "ωB97X-D3(BJ) relaxations and vibrations, and single points in four functionals, in PySCF (6 atoms): 31 s on 4 vCPUs (AMD EPYC).", "search for a reaction's path, with the learned potential OrbMol-v2, 4 runs (20 atoms): 565 to 690 s each on 16 vCPUs (AMD EPYC).", "ωB97X-D3(BJ) saddle search and vibrations, and single points in four functionals, in PySCF, 2 runs (20 atoms): 1,258 to 2,080 s each on 8 vCPUs (AMD EPYC).", "CCSD(T) in a triple-zeta basis, and MP2 in that and a quadruple-zeta one, in PySCF, 3 runs (14 to 20 atoms): 5,469 to 10,353 s each on 32 vCPUs (AMD EPYC, Intel Xeon).", "ωB97X-D3(BJ) relaxation of a complex, its vibrations, and single points in four functionals, in PySCF (20 atoms): 1,926 s on 8 vCPUs (AMD EPYC).", "CCSD(T) in a triple-zeta basis, and MP2 in that and a quadruple-zeta one, in PySCF (6 atoms): 21 s on 4 vCPUs (AMD EPYC)."]}